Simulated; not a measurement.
{"material": "amorphous Sb₂₅Si₇Se₅₅.₁Te₁₂.₉", "family": "chalcogenide glasses", "design": {"Ge": 0, "As": 0, "Sb": 25, "Si": 7, "Ga": 0, "chalcogens": {"Se": 81, "Te": 19}}, "nominal_atomic_percent": {"Sb": 25, "Si": 7, "Se": 55.08, "Te": 12.92}, "method": "One small cell of this glass. Two learned potentials were used, both NEPs fitted to r²SCAN-D3. The second is the first, fitted further with 1,739 structures of Sb with S, Se or Te. The second quenched this cell from the melt, at the density of its own larger glasses. The first's quench, which is also among the runs, only gave the glass's own record its density. r²SCAN-D3 in the DFT code relaxed the atoms without spin, with the volume held, and HSE06 was run on the result. A gap lies between a cell's highest filled and lowest empty levels at Γ. The gap without tail states leaves about four orbitals per hundred atoms out of each band. The formation energy is from the elements' crystals, with no correction. The quench is many orders of magnitude faster than any real melt's, and the glass has no hydrogen or pores, so a deposited film may be denser or lighter. This composition may crystallise or unmix when it is really melted. The potentials' structures are approximate, which can leave the gaps a little too narrow, and the second's haven't been compared with measurements. No glass with Sb and without Ge was compared with measurements.", "check_against_measurements": "None of these values has been checked against measurements.", "atoms_in_the_cell": {"Sb": 20, "Se": 44, "Si": 6, "Te": 10}, "shows_crystalline_order": false, "formation_energy_ev_per_atom": -0.191, "r2scan_gap_ev": null, "r2scan_gap_without_tail_states_ev": 1.566, "hse06_gap_ev": null, "hse06_gap_without_tail_states_ev": 1.945, "relaxation": {"converged": true, "largest_force_left_ev_per_angstrom": 0.042}, "structure_from_the_learned_potential": {"cubic_cell_side_angstrom": 13.616, "positions_angstrom": {"Sb": [[6.805, 8.336, 9.66], [8.954, 1.61, 12.84], [10.719, 5.547, 6.382], [7.923, 3.87, 8.536], [11.537, 9.629, 10.0], [3.022, 3.843, 11.034], [11.946, 3.584, 9.846], [4.761, 8.398, 4.377], [10.205, 7.721, 2.302], [6.516, 4.938, 11.926], [13.176, 7.951, 4.572], [6.272, 1.162, 6.271], [8.445, 11.326, 3.257], [1.451, 12.924, 5.411], [1.395, 1.843, 7.974], [2.771, 6.148, 6.631], [7.791, 10.267, 12.668], [8.022, 1.807, 3.424], [1.729, 12.441, 10.529], [5.188, 4.843, 3.106]], "Se": [[6.944, 1.476, 8.721], [8.41, 6.399, 3.702], [5.326, 6.37, 5.99], [9.807, 6.001, 0.383], [10.038, 11.202, 8.555], [7.154, 3.466, 5.289], [3.798, 5.548, 0.87], [8.587, 0.16, 5.422], [3.674, 11.179, 11.723], [7.799, 13.03, 1.266], [12.105, 6.061, 3.141], [0.91, 13.086, 13.175], [4.173, 2.451, 3.058], [8.814, 3.758, 11.152], [8.942, 13.332, 11.039], [12.333, 0.297, 9.291], [5.11, 2.79, 12.242], [11.052, 9.459, 5.145], [13.059, 6.6, 6.798], [3.522, 2.899, 6.759], [7.023, 3.879, 1.376], [12.083, 11.295, 11.937], [9.834, 6.641, 8.633], [11.8, 13.095, 5.825], [1.049, 3.389, 12.698], [6.062, 8.363, 12.291], [0.007, 10.554, 8.13], [11.485, 6.137, 10.273], [3.994, 12.528, 4.667], [0.818, 1.649, 4.351], [0.48, 11.328, 3.561], [3.464, 12.069, 8.285], [11.535, 1.279, 12.843], [10.999, 3.183, 7.443], [2.866, 1.247, 10.049], [5.864, 5.33, 9.375], [10.235, 3.125, 2.972], [7.751, 9.352, 1.608], [4.25, 8.561, 9.035], [0.724, 4.183, 8.854], [9.447, 8.629, 11.553], [10.809, 11.884, 2.359], [6.782, 11.053, 9.707], [2.092, 5.171, 4.263]], "Si": [[8.968, 4.828, 2.138], [12.024, 12.089, 7.898], [4.542, 10.723, 9.68], [2.642, 2.974, 4.65], [11.935, 11.368, 4.266], [11.204, 13.291, 11.238]], "Te": [[13.544, 7.067, 12.795], [1.032, 8.746, 1.116], [5.293, 13.361, 0.807], [6.241, 10.352, 5.822], [2.462, 8.9, 5.928], [7.928, 8.438, 6.838], [4.025, 11.449, 2.366], [3.696, 8.07, 0.826], [2.099, 1.475, 0.372], [1.826, 7.146, 10.904]]}}, "structure_relaxed_by_dft": {"cubic_cell_side_angstrom": 13.616, "positions_angstrom": {"Sb": [[6.685, 8.376, 9.661], [8.46, 1.578, 12.208], [10.78, 5.725, 6.459], [7.506, 4.054, 8.847], [11.303, 9.553, 10.072], [2.91, 3.764, 11.056], [11.828, 3.479, 9.778], [5.657, 8.065, 4.901], [10.686, 7.486, 1.916], [6.47, 5.189, 12.567], [13.096, 8.495, 5.185], [6.164, 1.056, 6.626], [8.307, 11.454, 2.974], [1.379, 12.717, 5.197], [1.44, 1.582, 7.994], [2.548, 6.074, 6.477], [7.771, 10.361, 12.576], [8.416, 1.503, 4.023], [1.305, 12.345, 10.668], [5.518, 4.547, 3.084]], "Se": [[6.171, 1.851, 9.124], [8.705, 6.467, 3.329], [5.185, 6.191, 6.581], [10.679, 5.155, 0.631], [10.027, 11.034, 8.327], [7.067, 3.289, 5.47], [4.357, 5.584, 0.776], [8.627, 0.145, 6.257], [3.441, 11.131, 11.521], [7.673, 13.097, 0.865], [12.597, 6.573, 3.417], [0.448, 13.092, 13.025], [4.335, 2.223, 3.087], [8.867, 3.974, 11.091], [8.877, 0.007, 10.198], [12.372, 0.194, 9.268], [5.124, 2.973, 12.467], [10.439, 9.91, 4.38], [13.108, 6.686, 7.061], [3.49, 2.78, 6.821], [7.466, 3.444, 1.562], [11.512, 11.344, 12.005], [9.885, 6.667, 8.756], [11.896, 13.231, 5.856], [1.194, 3.426, 12.97], [5.881, 8.568, 12.127], [0.072, 10.523, 7.843], [11.663, 6.069, 10.193], [3.822, 12.209, 4.225], [0.858, 1.606, 4.351], [0.195, 11.434, 3.266], [3.743, 12.228, 7.777], [11.019, 1.264, 12.747], [10.785, 3.319, 7.423], [2.754, 0.941, 10.168], [5.672, 5.627, 10.004], [10.509, 3.065, 3.707], [7.968, 9.402, 1.423], [4.185, 8.745, 8.739], [0.652, 3.908, 8.825], [9.254, 8.518, 11.401], [10.485, 12.879, 2.463], [6.692, 11.146, 9.645], [2.316, 4.991, 4.11]], "Si": [[9.361, 4.507, 2.35], [12.045, 11.962, 7.788], [4.42, 10.917, 9.477], [2.743, 2.806, 4.633], [11.679, 11.767, 4.045], [10.944, 13.339, 11.065]], "Te": [[0.553, 7.698, 12.635], [1.538, 7.929, 1.687], [5.163, 13.559, 0.481], [5.806, 10.515, 6.479], [2.364, 8.553, 5.133], [8.011, 8.755, 6.289], [3.757, 11.592, 1.717], [4.232, 8.123, 1.353], [1.976, 1.243, 0.391], [2.596, 6.759, 11.124]]}}, "notes_on_the_results": {"why_null": "Values of r2scan_gap_ev and hse06_gap_ev that aren't known to be sound are left out."}, "run_times": ["the first learned potential's quench at 0.5 K/ps in LAMMPS, 4 melts to a run, 4 runs (399 to 401 atoms): 5,718 to 6,233 s each on 4 vCPUs (AMD EPYC).", "the second learned potential's quench at 0.5 K/ps in LAMMPS, 16 melts to a run: 4,526 s on 16 vCPUs (Intel Xeon).", "the second learned potential's quench of small cells in LAMMPS, 6 cells to a run: 129 s on 8 vCPUs (AMD EPYC).", "r²SCAN-D3 relaxation of the atoms in the DFT code, 6 cells to a run: 740 s on 16 vCPUs (Intel Xeon).", "HSE06 single point, 6 cells to a run: 264 s on 16 vCPUs (Intel Xeon).", "r²SCAN-D3 single point, 6 cells to a run: 87 s on 16 vCPUs (AMD EPYC)."]}